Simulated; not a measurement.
{"material": "Fd-3m NdPt₂(100) on I-42d ZnSnAs₂(100)", "family": "metals on semiconductors and insulators", "design": {"substrate": "ZnSnAs2", "film": "NdPt2", "fit": 1}, "method": "One abrupt interface between two stoichiometric slabs in vacuum, at 0 K, with the film strained to the substrate. Indices are on the axes of each space group's standard setting. Each crystal was relaxed beforehand in r²SCAN+rVV10 in VASP. The learned potential PET-MAD ranked its faces and endings, and with D3 chose the arrangement, and but for magnetic metals and some other magnets set the film's thinning and inner displacements and each slab's far face, which DFT holds as they are. r²SCAN+rVV10 in our DFT code (PAW, 480 eV, dipole correction) relaxed up to 6 Å on each side of the interface, and the same atoms of each slab alone, for up to three pairs of endings. The values are those of the pair with the highest work of separation less the cost of its two cuts, which is the potential's less what the bare slabs gain in DFT. That pair's bare film is then compared, by its shape, with a table, made once beforehand, of the substrates that this library's calculations relaxed for the same cut of its face. Here the most like of them lies clearly above the lowest in a cell that tiles this one, of those with no more paired anions. So the film is also started from that lowest slab, strained to fit, and relaxed and run in the same way as the search's. It ends 0.08 J/m² lower, so the work of separation, the film's bare levels and the dipole are that film's. Band edges are those of the unstrained bulk crystals in HSE06, plus any spin–orbit shift, lined up by the atoms' potentials in each slab's middle, and followed to the interface along any field there. The spin–orbit shifts of ZnSnAs₂ are from r²SCAN in VASP.", "check_against_measurements": {"summary": "The barriers were compared with published measurements on 249 pairs, whatever face was measured and with a pair's two barriers related by its measured gap, and were 0.45 eV off for electrons and 0.53 for holes (root mean square), with the largest misses on wide gaps. Their differences between two substrates under one metal beat predicting none, though for electrons only narrowly without the gaps of over 5 eV, but those between two metals on one substrate didn't: they were 0.44 eV off against 0.38, though 70% of those measured at 0.2 eV or more had the right sign. The works were compared with those of 62 pairs, mostly from liquid drops on ceramics or glass and then raised by 28% (the median by which the solid metals' calculated surface energies exceed their liquids' measured surface tensions), and were 0.76 J/m² too high on average, most of all on nitrides, SiC and diamond, and their differences were worse than predicting none (1.04 against 0.54 J/m²). The dipole is unchecked. Where two metals' barriers were calculated to differ by 0.65 eV or more, the measured difference was typically a third of that, so a ranking of metals is the calculation's, and may not hold in real contacts. The 25 electron barriers that were calculated at 0.6 eV or less, with 1.5 eV or more for holes, were 0.5 eV too low on average. About a fifth of the library was added after this comparison: most of its magnets, ordered alloys and semimetals, every crystal of over 24 atoms, and those with Pr, Nd or a noble gas. Eleven electron barriers with those metals, seven of them Cr's, were then 0.77 eV off, or 0.43 without Cr on BN, which was 2.2 eV too low. Three more were stopped unfinished.", "properties": {"electron barrier": {"bar": "missed, with an error in a change of substrate of 0.63 eV, against a bar of 0.40 and 1.31 for predicting no change", "least_change_taken_as_resolved": "0.65 eV"}, "hole barrier": {"bar": "missed, with an error in a change of substrate of 0.80 eV, against a bar of 0.40 and 1.71 for predicting no change", "least_change_taken_as_resolved": "0.8 eV"}}, "failed": {"a barrier's change between two metals on one substrate": "an error of 0.44 eV, against a bar of 0.40 and 0.38 for predicting no change", "work of separation": "an error in a change of 1.04 J/m², against a bar of 0.45 and 0.54 for predicting no change"}}, "known_limit": "Against measurements of liquid metals on crystals with a gap, this method's works of separation did worse than predicting no change. They are those of ideal, clean faces, and can be many times the measured ones, above all on diamond, SiC and nitrides. Our DFT code often warns that a k-mesh, which is shifted off Γ, lacks the crystal's symmetry. For 107 bulk crystals with that warning, the HSE06 gaps were within 0.1 eV of VASP's. Its effect on the slabs is untested.", "warnings": ["The 4f electrons of Nd are held in the core, as for a trivalent atom, by pslibrary's PAW files with an added f projector that was set by agreement with VASP.", "Nothing tests how far the two crystals would react in time, or whether this interface could be grown. Other faces, endings or oxygen contents can give very different values."], "caution": "Some of these results are doubtful; see the notes after them.", "substrate": {"formula": "ZnSnAs2", "space_group": "I-42d", "lattice_lengths_A": [5.851, 5.851, 11.709], "face": "(100)", "cells_in_the_ending": 1, "outer_planes_before_relaxing": "ZnSn, As₄ at 1.5 Å, Zn₂Sn₂ at 2.9 Å (the cut goes through a plane of Zn₂Sn₂, and leaves it partly filled, with ZnSn)", "on_the_relaxed_bare_face": "each element's outermost atom lies at a depth of 0.0 Å for Sn, 1.5 Å for Zn and 1.6 Å for As", "hse06_gap_eV": 0.64, "r2scan_rvv10_gap_without_spin_orbit_coupling_eV": 0.35, "spin_orbit_coupling_included": true, "bare_ionisation_energy_eV": 4.62, "bare_electron_affinity_eV": 3.97}, "film": {"formula": "NdPt2", "space_group": "Fd-3m", "lattice_lengths_A": [7.74, 7.74, 7.74], "face": "(100)", "cells_in_the_ending": 1, "outer_planes_before_relaxing": "Nd, Pt₂ at 1.0 Å, Nd at 1.9 Å, Pt₂ at 2.9 Å", "on_the_relaxed_bare_face": "each element's outermost atom lies at a depth of 0.0 Å for Pt and 0.7 Å for Nd", "note": "The lattice lengths are the unstrained crystal's, and the bare levels the strained film's.", "bare_work_function_eV": 3.04}, "fit": "5 cells of NdPt₂(100) on 2 of ZnSnAs₂(100), with [031] along [010], in 137.0 Å² and 218 atoms; the film is strained by −4.3% and −4.4% in the plane and +5.7% along its normal", "values": {"electron_barrier_eV": 0.2, "hole_barrier_eV": 0.44, "work_of_separation_J_per_m2": 2.27, "shortest_distance_across_A": 2.56, "interface_dipole_eV": -1.13}, "standard_errors": {"electron_barrier_eV": 0.2, "hole_barrier_eV": 0.2, "interface_dipole_eV": 0.2}, "definitions": {"electron_barrier_eV": "The substrate's conduction edge less the Fermi level.", "hole_barrier_eV": "The Fermi level less the substrate's valence edge.", "work_of_separation_J_per_m2": "The energy to part the interface into two relaxed slabs, with the film still strained.", "shortest_distance_across_A": "The shortest distance between an atom of the substrate and one of the film.", "interface_dipole_eV": "How far joining raises the film's levels against the substrate's, from where a common vacuum level puts them.", "standard_errors": "Rough allowances for tied endings, a field in a slab, charge in r²SCAN's bands or a semimetal's gap on the k-mesh. They aren't statistical, and leave out the method's own error."}, "search": ["the learned potential PET-MAD, with D3's dispersion, relaxed 120 placings of 6 pairs of endings, and has a work of separation of 2.42 J/m² for this one, against its own bare slabs", "ZnSnAs₂ ends, before relaxing and in one cell of its face, in ZnSn, As₄ at 1.5 Å, Zn₂Sn₂ at 2.9 Å (the cut goes through a plane of Zn₂Sn₂, and leaves it partly filled, with ZnSn)", "NdPt₂ ends, before relaxing and in one cell of its face, in Nd, Pt₂ at 1.0 Å, Nd at 1.9 Å, Pt₂ at 2.9 Å", "the potential has no spin, and was given La in place of Nd"], "other_endings": null, "bonding": "shortest distance across 2.56 Å (Pt–As, the film's atom first); contacts within 1.17 times their covalent radii and 0.7 Å of both atoms' shortest: Pt–As 2.2 per nm² at 2.56–2.68 Å, Pt–Zn 2.2 per nm² at 2.56–2.65 Å, Pt–Sn 2.9 per nm² at 2.65–2.71 Å, Nd–As 13.9 per nm² at 2.90–3.30 Å, Nd–Sn 6.6 per nm² at 3.08–3.54 Å, Nd–Zn 1.5 per nm² at 3.31–3.47 Å", "structure": {"cell_A": [[11.701, 0.0, 0.0], [0.0, 11.709, 0.0], [0.0, 0.0, 50.4]], "symbols": "Zn Sn As As As As Zn Zn Sn Sn As As As As Zn Zn Sn Sn As As As As Zn Zn Sn Sn As As As As Zn Zn Sn Sn As As As As Zn Zn Sn Sn As As As As Zn Zn Sn Sn As As As As Zn Zn Sn Sn As As As As Zn Sn Zn Sn As As As As Zn Zn Sn Sn As As As As Zn Zn Sn Sn As As As As Zn Zn Sn Sn As As As As Zn Zn Sn Sn As As As As Zn Zn Sn Sn As As As As Zn Zn Sn Sn As As As As Zn Zn Sn Sn As As As As Zn Sn Pt Pt Nd Pt Pt Nd Pt Pt Nd Pt Pt Nd Pt Pt Nd Pt Pt Nd Pt Pt Nd Pt Pt Nd Pt Pt Nd Pt Pt Nd Pt Pt Nd Pt Pt Nd Pt Pt Nd Pt Pt Nd Pt Pt Nd Pt Pt Nd Pt Pt Nd Pt Pt Nd Pt Pt Nd Pt Pt Nd Pt Pt Nd Pt Pt Nd Pt Pt Nd Pt Pt Nd Pt Pt Nd Pt Pt Nd Pt Pt Nd Pt Pt Nd Pt Pt Nd Pt Pt Nd", "substrate_atoms": 128, "positions_from_the_learned_potential_A": [[11.69, 0.04, 8.72], [11.22, 6.29, 7.06], [4.2, 10.08, 8.86], [1.63, 1.67, 8.84], [0.97, 6.69, 9.24], [4.99, 4.96, 9.26], [3.01, 5.8, 10.53], [0.17, 2.83, 10.44], [2.87, 0.05, 10.47], [11.61, 8.78, 10.55], [1.5, 4.37, 11.85], [4.19, 7.33, 12.04], [4.54, 1.49, 11.94], [1.46, 10.22, 12.11], [0.0, 0.0, 13.44], [2.93, 8.78, 13.44], [0.0, 5.85, 13.44], [2.93, 2.93, 13.44], [4.39, 10.25, 14.76], [1.32, 1.46, 14.9], [1.6, 7.32, 14.9], [4.39, 4.39, 15.04], [2.93, 5.85, 16.36], [0.0, 2.93, 16.36], [2.93, 0.0, 16.36], [0.0, 8.78, 16.36], [1.46, 4.39, 17.69], [4.25, 7.32, 17.83], [4.53, 1.46, 17.83], [1.46, 10.25, 17.96], [0.0, 0.0, 19.29], [2.93, 8.78, 19.29], [0.0, 5.85, 19.29], [2.93, 2.93, 19.29], [4.39, 10.25, 20.62], [1.32, 1.46, 20.75], [1.6, 7.32, 20.75], [4.39, 4.39, 20.89], [2.93, 5.85, 22.22], [0.0, 2.93, 22.22], [2.93, 0.0, 22.22], [0.0, 8.78, 22.22], [1.46, 4.39, 23.54], [4.25, 7.32, 23.68], [4.53, 1.46, 23.68], [1.46, 10.25, 23.82], [0.0, 0.0, 25.14], [2.93, 8.78, 25.14], [0.0, 5.85, 25.14], [2.93, 2.93, 25.14], [4.43, 10.16, 26.43], [1.21, 1.55, 26.6], [1.72, 7.22, 26.54], [4.34, 4.45, 26.77], [2.75, 5.77, 28.19], [11.54, 2.85, 28.28], [2.88, 0.02, 27.82], [0.17, 8.65, 27.98], [1.47, 4.15, 29.53], [3.68, 7.1, 30.14], [4.78, 1.3, 29.24], [1.43, 10.39, 29.66], [0.93, 6.18, 30.92], [2.89, 1.28, 31.05], [5.84, 0.04, 8.72], [5.37, 6.29, 7.06], [10.06, 10.08, 8.86], [7.48, 1.67, 8.84], [6.82, 6.69, 9.24], [10.84, 4.96, 9.26], [8.87, 5.8, 10.53], [6.02, 2.83, 10.44], [8.72, 0.05, 10.47], [5.76, 8.78, 10.55], [7.35, 4.37, 11.85], [10.04, 7.33, 12.04], [10.39, 1.49, 11.94], [7.31, 10.22, 12.11], [5.85, 0.0, 13.44], [8.78, 8.78, 13.44], [5.85, 5.85, 13.44], [8.78, 2.93, 13.44], [10.24, 10.25, 14.76], [7.18, 1.46, 14.9], [7.45, 7.32, 14.9], [10.24, 4.39, 15.04], [8.78, 5.85, 16.36], [5.85, 2.93, 16.36], [8.78, 0.0, 16.36], [5.85, 8.78, 16.36], [7.31, 4.39, 17.69], [10.1, 7.32, 17.83], [10.38, 1.46, 17.83], [7.31, 10.25, 17.96], [5.85, 0.0, 19.29], [8.78, 8.78, 19.29], [5.85, 5.85, 19.29], [8.78, 2.93, 19.29], [10.24, 10.25, 20.62], [7.18, 1.46, 20.75], [7.45, 7.32, 20.75], [10.24, 4.39, 20.89], [8.78, 5.85, 22.22], [5.85, 2.93, 22.22], [8.78, 0.0, 22.22], [5.85, 8.78, 22.22], [7.31, 4.39, 23.54], [10.1, 7.32, 23.68], [10.38, 1.46, 23.68], [7.31, 10.25, 23.82], [5.85, 0.0, 25.14], [8.78, 8.78, 25.14], [5.85, 5.85, 25.14], [8.78, 2.93, 25.14], [10.25, 10.23, 26.52], [7.15, 1.51, 26.56], [7.53, 7.3, 26.56], [10.23, 4.35, 26.79], [8.83, 5.89, 28.1], [5.96, 3.1, 27.97], [8.36, 11.43, 28.02], [6.27, 8.98, 28.07], [7.0, 4.82, 29.43], [10.51, 7.05, 29.57], [9.8, 1.54, 29.83], [7.25, 9.03, 31.41], [6.1, 6.83, 30.67], [8.85, 3.93, 31.01], [5.9, 5.63, 43.34], [8.27, 6.82, 43.34], [10.59, 5.05, 43.2], [7.68, 5.03, 41.36], [8.83, 2.72, 41.34], [9.42, 7.39, 40.57], [9.44, 4.47, 39.33], [7.09, 3.3, 39.31], [7.09, 6.22, 38.37], [11.27, 3.87, 37.41], [10.03, 6.25, 37.36], [9.15, 3.99, 35.59], [5.78, 5.71, 35.24], [8.19, 6.78, 35.36], [9.64, 6.84, 32.49], [7.56, 4.88, 33.26], [8.59, 2.35, 33.13], [10.15, 10.03, 30.28], [8.24, 0.95, 43.34], [10.61, 2.13, 43.34], [1.23, 0.37, 43.2], [10.02, 0.35, 41.36], [11.17, 9.74, 41.34], [0.06, 2.71, 40.57], [0.08, 11.5, 39.33], [9.43, 10.32, 39.31], [9.43, 1.53, 38.37], [1.88, 10.87, 37.31], [0.6, 1.51, 37.27], [10.79, 10.94, 36.2], [8.37, 1.07, 35.48], [10.9, 1.44, 34.52], [1.53, 11.04, 33.04], [10.14, 0.41, 32.11], [10.83, 9.73, 33.2], [0.14, 2.99, 32.02], [1.22, 3.29, 43.34], [3.59, 4.48, 43.34], [5.91, 2.71, 43.2], [3.0, 2.69, 41.36], [4.15, 0.37, 41.34], [4.74, 5.05, 40.57], [4.76, 2.13, 39.33], [2.41, 0.96, 39.31], [2.41, 3.88, 38.37], [6.48, 1.55, 37.35], [5.3, 3.85, 37.27], [3.24, 1.38, 35.97], [1.03, 3.23, 35.15], [3.42, 4.48, 35.33], [5.88, 2.82, 34.37], [3.04, 2.8, 33.23], [4.43, 0.47, 33.12], [4.13, 4.26, 30.81], [3.56, 10.31, 43.34], [5.93, 11.5, 43.34], [8.25, 9.74, 43.2], [5.34, 9.71, 41.36], [6.49, 7.4, 41.34], [7.08, 0.37, 40.57], [7.1, 9.15, 39.33], [4.75, 7.98, 39.31], [4.75, 10.9, 38.37], [8.81, 8.57, 37.31], [7.67, 10.91, 37.33], [5.81, 8.51, 36.15], [3.63, 10.15, 35.08], [5.91, 11.56, 35.34], [8.24, 10.08, 34.16], [5.49, 9.84, 33.08], [6.62, 7.35, 33.21], [7.07, 0.75, 31.33], [10.58, 7.97, 43.34], [1.25, 9.16, 43.34], [3.57, 7.39, 43.2], [0.66, 7.37, 41.36], [1.81, 5.06, 41.34], [2.4, 9.73, 40.57], [2.42, 6.81, 39.33], [0.07, 5.64, 39.31], [0.06, 8.56, 38.37], [4.12, 6.19, 37.34], [2.98, 8.52, 37.27], [1.06, 6.15, 35.95], [10.52, 8.0, 35.28], [1.24, 9.1, 35.26], [3.61, 7.33, 33.35], [0.64, 7.49, 33.13], [1.74, 5.11, 33.16], [4.36, 9.94, 30.33]], "relaxed_positions_A": [[11.69, 0.04, 8.72], [11.22, 6.29, 7.06], [4.2, 10.08, 8.86], [1.63, 1.67, 8.84], [0.97, 6.69, 9.24], [4.99, 4.96, 9.26], [3.01, 5.8, 10.53], [0.17, 2.83, 10.44], [2.87, 0.05, 10.47], [11.61, 8.78, 10.55], [1.5, 4.37, 11.85], [4.19, 7.33, 12.04], [4.54, 1.49, 11.94], [1.46, 10.22, 12.11], [0.0, 0.0, 13.44], [2.93, 8.78, 13.44], [0.0, 5.85, 13.44], [2.93, 2.93, 13.44], [4.39, 10.25, 14.76], [1.32, 1.46, 14.9], [1.6, 7.32, 14.9], [4.39, 4.39, 15.04], [2.93, 5.85, 16.36], [0.0, 2.93, 16.36], [2.93, 0.0, 16.36], [0.0, 8.78, 16.36], [1.46, 4.39, 17.69], [4.25, 7.32, 17.83], [4.53, 1.46, 17.83], [1.46, 10.25, 17.96], [0.0, 0.0, 19.29], [2.93, 8.78, 19.29], [0.0, 5.85, 19.29], [2.93, 2.93, 19.29], [4.39, 10.25, 20.62], [1.32, 1.46, 20.75], [1.6, 7.32, 20.75], [4.39, 4.39, 20.89], [2.93, 5.85, 22.22], [0.0, 2.93, 22.22], [2.93, 0.0, 22.22], [0.0, 8.78, 22.22], [1.46, 4.39, 23.54], [4.25, 7.32, 23.68], [4.53, 1.46, 23.68], [1.46, 10.25, 23.82], [0.0, 0.0, 25.14], [2.93, 8.78, 25.14], [0.0, 5.85, 25.14], [2.93, 2.93, 25.14], [4.4, 10.19, 26.34], [1.22, 1.55, 26.61], [1.73, 7.21, 26.55], [4.33, 4.45, 26.79], [2.76, 5.81, 28.25], [11.58, 2.88, 28.29], [2.91, 0.01, 27.79], [0.18, 8.72, 27.91], [1.49, 4.14, 29.56], [3.65, 7.03, 30.34], [4.77, 1.21, 29.34], [1.49, 10.4, 29.64], [0.77, 6.12, 30.88], [2.78, 1.18, 31.08], [5.84, 0.04, 8.72], [5.37, 6.29, 7.06], [10.06, 10.08, 8.86], [7.48, 1.67, 8.84], [6.82, 6.69, 9.24], [10.84, 4.96, 9.26], [8.87, 5.8, 10.53], [6.02, 2.83, 10.44], [8.72, 0.05, 10.47], [5.76, 8.78, 10.55], [7.35, 4.37, 11.85], [10.04, 7.33, 12.04], [10.39, 1.49, 11.94], [7.31, 10.22, 12.11], [5.85, 0.0, 13.44], [8.78, 8.78, 13.44], [5.85, 5.85, 13.44], [8.78, 2.93, 13.44], [10.24, 10.25, 14.76], [7.18, 1.46, 14.9], [7.45, 7.32, 14.9], [10.24, 4.39, 15.04], [8.78, 5.85, 16.36], [5.85, 2.93, 16.36], [8.78, 0.0, 16.36], [5.85, 8.78, 16.36], [7.31, 4.39, 17.69], [10.1, 7.32, 17.83], [10.38, 1.46, 17.83], [7.31, 10.25, 17.96], [5.85, 0.0, 19.29], [8.78, 8.78, 19.29], [5.85, 5.85, 19.29], [8.78, 2.93, 19.29], [10.24, 10.25, 20.62], [7.18, 1.46, 20.75], [7.45, 7.32, 20.75], [10.24, 4.39, 20.89], [8.78, 5.85, 22.22], [5.85, 2.93, 22.22], [8.78, 0.0, 22.22], [5.85, 8.78, 22.22], [7.31, 4.39, 23.54], [10.1, 7.32, 23.68], [10.38, 1.46, 23.68], [7.31, 10.25, 23.82], [5.85, 0.0, 25.14], [8.78, 8.78, 25.14], [5.85, 5.85, 25.14], [8.78, 2.93, 25.14], [10.21, 10.25, 26.52], [7.19, 1.44, 26.61], [7.47, 7.34, 26.55], [10.22, 4.36, 26.81], [8.81, 5.96, 28.06], [5.95, 3.03, 27.96], [8.2, 11.18, 28.08], [6.16, 9.05, 28.0], [6.97, 4.84, 29.4], [10.5, 7.18, 29.53], [9.9, 1.68, 30.07], [7.35, 9.09, 31.3], [6.12, 6.85, 30.63], [8.9, 4.04, 30.95], [5.98, 5.63, 43.12], [8.35, 6.82, 43.12], [10.67, 5.05, 42.98], [7.76, 5.03, 41.13], [8.91, 2.71, 41.12], [9.51, 7.39, 40.34], [9.52, 4.47, 39.1], [7.17, 3.3, 39.09], [7.17, 6.22, 38.14], [11.29, 3.85, 37.15], [10.1, 6.25, 37.17], [8.74, 3.97, 35.74], [5.9, 5.72, 35.07], [8.28, 6.85, 35.21], [9.64, 7.0, 32.34], [7.7, 4.97, 33.19], [8.69, 2.52, 33.12], [10.3, 10.19, 30.3], [8.32, 0.95, 43.12], [10.69, 2.13, 43.12], [1.31, 0.37, 42.98], [10.1, 0.34, 41.13], [11.25, 9.74, 41.12], [0.15, 2.71, 40.34], [0.16, 11.49, 39.1], [9.51, 10.32, 39.09], [9.51, 1.53, 38.14], [1.94, 10.93, 37.02], [0.68, 1.51, 37.08], [10.75, 10.91, 36.08], [8.44, 0.97, 35.27], [10.9, 1.77, 34.7], [1.42, 11.63, 33.54], [10.09, 0.4, 32.42], [11.06, 9.72, 33.12], [0.12, 3.06, 32.03], [1.3, 3.29, 43.12], [3.67, 4.48, 43.12], [5.99, 2.71, 42.98], [3.08, 2.69, 41.13], [4.23, 0.37, 41.12], [4.83, 5.05, 40.34], [4.84, 2.13, 39.1], [2.49, 0.96, 39.09], [2.49, 3.87, 38.14], [6.61, 1.57, 37.15], [5.45, 3.89, 37.07], [3.57, 1.49, 35.99], [1.3, 3.19, 35.06], [3.59, 4.51, 35.17], [5.97, 2.77, 34.1], [3.17, 2.82, 33.13], [4.37, 0.42, 33.1], [4.18, 4.14, 30.73], [3.64, 10.31, 43.12], [6.01, 11.5, 43.12], [8.33, 9.73, 42.98], [5.42, 9.71, 41.13], [6.57, 7.4, 41.12], [7.17, 0.37, 40.34], [7.18, 9.15, 39.1], [4.83, 7.98, 39.09], [4.83, 10.9, 38.14], [8.9, 8.57, 37.15], [7.72, 10.9, 37.16], [5.91, 8.53, 36.0], [3.72, 10.17, 34.98], [6.0, 11.57, 35.19], [8.34, 9.98, 34.01], [5.57, 9.85, 33.05], [6.68, 7.4, 33.11], [7.29, 0.63, 31.2], [10.66, 7.97, 43.12], [1.33, 9.16, 43.12], [3.65, 7.39, 42.98], [0.74, 7.37, 41.13], [1.89, 5.06, 41.12], [2.49, 9.73, 40.34], [2.5, 6.81, 39.1], [0.15, 5.64, 39.09], [0.15, 8.56, 38.14], [4.21, 6.22, 37.14], [3.04, 8.55, 37.13], [1.12, 6.11, 35.77], [10.61, 8.03, 35.17], [1.33, 9.09, 35.08], [3.69, 7.37, 33.38], [0.65, 7.41, 33.09], [1.86, 5.11, 33.08], [4.33, 9.84, 30.44]], "largest_force_eV_per_A": 0.075}, "notes_on_the_results": {"warnings": ["ZnSnAs₂'s bare levels, and so the dipole, are those of its partly filled plane, and may be far from a real surface's. So may the line-up, where the crystals hardly bond.", "The Fermi level has reached r²SCAN's own conduction band, whose carriers hold it back, so the barriers are less sure. The edges are read just behind the relaxed atoms.", "The joined cell has rearranged, moving an atom of Zn in ZnSnAs₂ by 3.4 Å and an atom of Nd in NdPt₂ by 3.3 Å, and another search could end elsewhere.", "The crystals have begun to react or mix, and the values include that. These atoms have lost at least half of their shortest bonds to their own crystal, and are bonded to the other: 2 Sn of ZnSnAs₂ (from As to Nd), 1 As of ZnSnAs₂ (from Sn to Pt) and 1 Nd of NdPt₂ (from Pt to As).", "Alone, the slab of ZnSnAs₂ has rearranged, moving an atom of Sn by 1.3 Å. Its bare levels are that slab's, and the work is measured against it.", "Alone, the slab of NdPt₂ has rearranged, moving an atom of Nd by 3.4 Å. Its bare levels are that slab's, and the work is measured against it.", "The joined cell is the search's own, and wasn't started again from the lower bare film, so it may not be the lowest. A lower one would have a higher work, and could have another line-up and dipole.", "The comparison with measurements had each search's own bare slabs and joined cell, so it doesn't test a work that is found this way."], "why_null": "Values of other_endings that aren't known to be sound are left out."}, "run_times": ["structure search with the learned potential PET-MAD and D3 (218 atoms): 1,778 s on 16 vCPUs (AMD EPYC).", "r²SCAN+rVV10 potentials and edges of a bulk crystal in our DFT code (8 atoms): 6 s on 16 vCPUs (AMD EPYC).", "HSE06 band edges of a bulk crystal in our DFT code (8 atoms): 9 s on 16 vCPUs (AMD EPYC).", "r²SCAN+rVV10 relaxation of a slab in our DFT code, 7 runs (90 to 218 atoms): 206 to 2,607 s each on 16 vCPUs (AMD EPYC, Intel Xeon).", "r²SCAN+rVV10 single point of a slab in our DFT code, 7 runs (90 to 218 atoms): 77 to 743 s each on 16 vCPUs (AMD EPYC).", "r²SCAN+rVV10 relaxation of the film that starts from the table's slab in our DFT code (90 atoms): 237 s on 16 vCPUs (Intel Xeon).", "r²SCAN+rVV10 single point of the film that starts from the table's slab in our DFT code (90 atoms): 72 s on 16 vCPUs (Intel Xeon).", "HSE06 band edges of ZnSnAs₂, at listed points and over the zone, in our DFT code (8 atoms): 11 s on 16 vCPUs (Intel Xeon)."]}